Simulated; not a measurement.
{"property": "nucleation of a metal on a surface: a small cluster, flat against heaped", "metal": "Zn", "atoms": 2, "substrate": "monolayer 1T-PtSe₂", "series": ["Zn clusters on monolayer 1T-PtSe₂, by the number of atoms", "Clusters of 2 atoms on monolayer 1T-PtSe₂, by the metal", "Clusters of 2 Zn atoms, by the substrate"], "slab": "It's one free-standing layer. Its cell has 48 atoms.", "method": "Plane-wave PAW DFT, with a dipole correction, a 2×2 k-mesh and 0.03 eV of Gaussian smearing, from which the energies are extrapolated to none. r²SCAN+rVV10 (cutoff 570 eV) chose the structures. PBEsol (420 eV) and rev-vdW-DF2 (420 eV) relaxed those again wherever they give a value, with no wider search. Each of these has its own lattice constant. HSE06+D3(BJ) (420 eV) gives single points on r²SCAN+rVV10's structures. In the DFT code each final energy had a search for lower electronic states with collinear spins, which doesn't try every magnetic order. There is no spin–orbit, zero-point or thermal term, and no vibrations were calculated. The free atom is in each method's lowest state, which needn't be the real atom's.", "search": "The learned potentials PET-MAD-S v1.6.0 and PET-OMat-S v1.0.0 (with D3) and a third one relaxed 350 random, grown and altered starts, and any that split or came within 4.3 Å of its periodic image was dropped. r²SCAN+rVV10 at 450 eV on a 1×1 k-mesh shifted off Γ began to relax 10 of their low structures, and went on with 7, of which 4 had the full settings. A potential also chose some of the relaxations' steps, but every structure here ends on DFT's own forces (at most 0.06 eV/Å, or 0.08 in the other relaxed methods).", "definitions": "A cluster is heaped if an atom sits on top of others, or stands over 1.2 Å above one and clearly further from the slab, so an upright one counts. Any other is called flat, and can be tilted, puckered or even three-dimensional. Either may be a saddle. One under which a bond of the slab has parted counts apart, as reacted. Reactions, alloying and defects weren't searched for. But for their difference, the energies are of the lower of flat and heaped, and a positive binding is a gain.", "known_errors": "This method missed our own marks against measurements. In r²SCAN+rVV10, dimers' binding on metals had a median error of 47% (0.09 eV; always guessing the measured median gives 34%), too strong in 6 of 14, with the right sign in 10 of 11 changes over 0.1 eV. Lone atoms' binding, nearly all on metals, had a median error of 26% (0.53 eV; always guessing the measured median gives 15%), too strong in 21 of 26, with the right sign in 48 of 62 changes over 0.1 eV. Whether the flat cluster of six is the lower gave the observed wetting in 50 of 59 pairs, and wrongly said 'wets' in 9 and 'does not wet' in 0, while guessing that metals alone are wetted gets 50. No nitride, silica or passivated face was among these. A search of twice the effort from another seed, on 25 random pairs of this sort, ended over 0.1 eV lower for 8 of 129 structures and as much higher for 1 (by at most 1.2 eV, or 11% of that one's binding against free atoms). It found 6 forms that the first hadn't, and missed 3. With a denser mesh (and a metal one layer thicker) or a wider sheet, the binding per atom of 12 clusters of four against free atoms moved by at most 0.09 eV (2%). Heaped less flat moved by at most 0.11 eV (10% of its mean size), but for one case whose new search missed the lowest heap, by 2.0 eV.", "energies_eV": {"heaped less flat, for the whole cluster (positive if flat is lower)": {"r²SCAN+rVV10": 0.32, "PBEsol": 0.31, "rev-vdW-DF2": 0.21, "HSE06+D3(BJ)": 0.32}, "binding per atom, against lone adatoms": {"r²SCAN+rVV10": 0.14, "PBEsol": 0.11, "rev-vdW-DF2": 0.08}, "binding of the last atom, against a lone adatom": {"r²SCAN+rVV10": 0.27, "PBEsol": 0.22, "rev-vdW-DF2": 0.16}, "energy per atom over the bulk metal": {"r²SCAN+rVV10": 1.21, "PBEsol": 1.11, "rev-vdW-DF2": 0.84}, "binding per atom, against free atoms": {"r²SCAN+rVV10": 0.47, "PBEsol": 0.48, "rev-vdW-DF2": 0.27, "HSE06+D3(BJ)": 0.46}}, "agreement_on_the_sign": {"heaped less flat, for the whole cluster (positive if flat is lower)": "all 4 methods agree", "binding per atom, against lone adatoms": "all 4 methods agree"}, "structures_in_r²SCAN+rVV10": {"surface_cell_ang": [[14.74, 0.0], [7.37, 12.76]], "flat": {"shape": "a line", "raised_atoms": 0, "distances_between_neighbours_ang": [2.54], "each_atom's_nearest_in_the_slab_ang": ["Se 2.87, Se 3.13", "Se 2.72, Se 2.72, Se 2.75"], "heights_over_the_clean_slab's_highest_atom_but_H_ang": [2.31, 1.74], "largest_move_of_a_slab_atom_but_H_ang": 0.09, "bader_charge_e": 0.53, "atoms'_Hirshfeld_moments_muB": [0.0, 0.0], "moment_of_the_cell_muB": 0.0, "highest_filled_and_lowest_empty_level_on_the_mesh_from_the_vacuum_eV": [-4.82, -4.2], "binding_within_the_cluster_lifted_off_and_frozen_eV": -0.02, "binding_of_that_frozen_cluster_to_the_slab_eV": 0.96, "distance_to_its_periodic_image_ang": 12.5, "atoms_from_its_middle_ang": ["Zn -1.14 0.49 0.28", "Zn 1.14 -0.49 -0.28"], "nearest_slab_atoms_ang": ["Se 1.19 1.65 -1.97", "Se 2.99 -1.59 -1.95", "Se -0.71 -1.64 -1.97", "Se -2.54 1.62 -1.96"]}, "heaped": {"shape": "a line", "raised_atoms": 1, "distances_between_neighbours_ang": [2.58], "each_atom's_nearest_in_the_slab_ang": ["Se 4.56", "Se 2.72, Se 2.72, Se 2.76, Pt 3.10"], "heights_over_the_clean_slab's_highest_atom_but_H_ang": [4.28, 1.76], "largest_move_of_a_slab_atom_but_H_ang": 0.04, "bader_charge_e": 0.43, "atoms'_Hirshfeld_moments_muB": [0.0, 0.0], "moment_of_the_cell_muB": 0.0, "highest_filled_and_lowest_empty_level_on_the_mesh_from_the_vacuum_eV": [-4.57, -4.21], "binding_within_the_cluster_lifted_off_and_frozen_eV": 0.01, "binding_of_that_frozen_cluster_to_the_slab_eV": 0.62, "distance_to_its_periodic_image_ang": 14.5, "atoms_from_its_middle_ang": ["Zn -0.24 0.09 1.26", "Zn 0.24 -0.09 -1.26"], "nearest_slab_atoms_ang": ["Se 2.05 0.99 -2.98", "Se 0.22 -2.19 -2.99", "Se -1.61 0.99 -2.99", "Pt 0.22 -0.07 -4.36"]}}, "states_in_HSE06+D3(BJ)": {"flat": {"moment_of_the_cell_muB": 0.0, "highest_filled_and_lowest_empty_level_on_the_mesh_from_the_vacuum_eV": [-4.76, -3.94]}, "heaped": {"moment_of_the_cell_muB": 0.0, "highest_filled_and_lowest_empty_level_on_the_mesh_from_the_vacuum_eV": [-4.5, -3.98]}, "clean slab": {"band_edges_from_the_vacuum_on_a_3x3_mesh_through_Gamma_eV": [-6.08, -4.12]}, "D3's_part_of_heaped_less_flat_which_can_jump_with_coordination_eV": 0.16}, "lone_adatom": {"binding_against_the_free_atom_eV": {"r²SCAN+rVV10": 0.34, "PBEsol": 0.37, "rev-vdW-DF2": 0.19}, "in_r²SCAN+rVV10": {"each_atom's_nearest_in_the_slab_ang": ["Se 2.70, Se 2.70, Se 2.70"], "heights_over_the_clean_slab's_highest_atom_but_H_ang": [1.68], "largest_move_of_a_slab_atom_but_H_ang": 0.09, "bader_charge_e": 0.36, "atoms'_Hirshfeld_moments_muB": [0.0], "moment_of_the_cell_muB": 0.0, "highest_filled_and_lowest_empty_level_on_the_mesh_from_the_vacuum_eV": [-5.06, -4.25]}}, "free_atom's_unpaired_electrons": {"r²SCAN+rVV10": 0.0, "PBEsol": 0.0, "rev-vdW-DF2": 0.0, "HSE06+D3(BJ)": 0.0}, "bulk_metal_cohesive_energy_eV": {"r²SCAN+rVV10": 1.69, "PBEsol": 1.58, "rev-vdW-DF2": 1.1}, "clean_slab_in_r²SCAN+rVV10": {"band_edges_from_the_vacuum_on_a_3x3_mesh_through_Gamma_eV": [-5.95, -4.36]}, "run_times": ["relaxations with a learned potential, and not DFT, 5 runs (49 to 50 atoms): 1 to 9 s each on one shared H100.", "search for a cluster's structures on the learned potential PET-MAD-S v1.6.0, 2 runs (49 to 50 atoms): 83 to 90 s each on 8 vCPUs (AMD EPYC, Intel Xeon).", "search for a cluster's structures on the learned potential PET-OMat-S v1.0.0, 2 runs (49 to 50 atoms): 52 to 178 s each on 8 vCPUs (AMD EPYC).", "r²SCAN+rVV10 points of a first look at a cluster, in the DFT code, 7 runs (49 to 50 atoms): 10 to 12 s each on one H100.", "r²SCAN+rVV10 points of a first look at a cluster (first steps chosen on PET-MAD-S v1.6.0, corrected to them), in the DFT code, 5 runs (49 to 50 atoms): 19 to 28 s each on one H100.", "r²SCAN+rVV10 points of a first look at a cluster (first steps chosen on PET-OMat-S v1.0.0, corrected to them), in the DFT code, 6 runs (49 to 50 atoms): 16 to 20 s each on one H100.", "r²SCAN+rVV10 points that relax a cluster (first steps chosen on PET-OMat-S v1.0.0, corrected to them), in the DFT code, 4 runs (49 to 50 atoms): 13 to 19 s each on one H100.", "r²SCAN+rVV10 points that relax a cluster (first steps chosen on PET-MAD-S v1.6.0, corrected to them), in the DFT code, 5 runs (49 to 50 atoms): 15 to 22 s each on one H100.", "r²SCAN+rVV10 points that relax a cluster, in the DFT code, 2 runs (50 atoms): 16 to 23 s each on one H100.", "r²SCAN+rVV10 points that relax a cluster, with the search for lower states, in the DFT code (50 atoms): 40 s on one H100.", "r²SCAN+rVV10 points that relax a cluster, with the search for lower states (first steps chosen on PET-OMat-S v1.0.0, corrected to them), in the DFT code, 2 runs (49 to 50 atoms): 37 s each on one H100.", "r²SCAN+rVV10 points that relax a cluster, with the search for lower states (first steps chosen on PET-MAD-S v1.6.0, corrected to them), in the DFT code, 3 runs (49 to 50 atoms): 44 to 62 s each on one H100.", "PBEsol points that relax a cluster, with the search for lower states (first steps chosen on PET-OMat-S v1.0.0, corrected to them), in the DFT code, 2 runs (49 to 50 atoms): 21 to 22 s each on one H100.", "rev-vdW-DF2 points that relax a cluster, with the search for lower states (first steps chosen on PET-OMat-S v1.0.0, corrected to them), in the DFT code, 2 runs (49 to 50 atoms): 25 to 26 s each on one H100.", "HSE06+D3(BJ) single point of a cluster on its slab, with the search for lower states, in the DFT code, 3 runs (49 to 50 atoms): 43 to 52 s each on one H100.", "r²SCAN+rVV10 single points of a cluster lifted off its slab, with the search for lower states, in the DFT code, 2 runs (2 atoms): 9 to 10 s each on one H100.", "PBEsol points that relax a cluster, with the search for lower states (first steps chosen on PET-MAD-S v1.6.0, corrected to them), in the DFT code (50 atoms): 34 s on one H100.", "rev-vdW-DF2 points that relax a cluster, with the search for lower states (first steps chosen on PET-MAD-S v1.6.0, corrected to them), in the DFT code (50 atoms): 44 s on one H100.", "r²SCAN+rVV10 scan of a sheet's lattice constant in the DFT code (3 atoms): 21 s on 8 vCPUs (AMD EPYC).", "r²SCAN+rVV10 relaxation of a clean slab (48 atoms): 205 s on 16 vCPUs (AMD EPYC).", "test of whether clusters break a slab's bonds, on the learned potential PET-MAD-S v1.6.0 (52 atoms): 89 s on 4 vCPUs (AMD EPYC).", "test of whether clusters break a slab's bonds, on the learned potential PET-OMat-S v1.0.0 (52 atoms): 63 s on 4 vCPUs (AMD EPYC).", "drawing of a cluster's random starts, 14 runs (49 to 54 atoms): 3 s each on 4 vCPUs (AMD EPYC, Intel Xeon).", "PBEsol scan of a sheet's lattice constant in the DFT code (3 atoms): 13 s on 8 vCPUs (AMD EPYC).", "PBEsol relaxation of a clean slab, 2 runs (48 atoms): 14 to 170 s each on 16 vCPUs (AMD EPYC, Intel Xeon).", "rev-vdW-DF2 scan of a sheet's lattice constant in the DFT code (3 atoms): 20 s on 8 vCPUs (AMD EPYC).", "rev-vdW-DF2 relaxation of a clean slab, 2 runs (48 atoms): 17 to 191 s each on 16 vCPUs (AMD EPYC, Intel Xeon).", "r²SCAN+rVV10 single point of a clean slab, with the search for lower states, in the DFT code (48 atoms): 186 s on 16 vCPUs (AMD EPYC).", "r²SCAN+rVV10 states of a free atom in the DFT code (1 atoms): 24 s on 8 vCPUs (AMD EPYC).", "r²SCAN+rVV10 relaxation of a bulk metal in the DFT code (2 atoms): 16 s on 8 vCPUs (AMD EPYC).", "r²SCAN+rVV10 single point of a clean slab, for its band edges, in the DFT code (48 atoms): 9 s on one H200.", "PBEsol single point of a clean slab, with the search for lower states, in the DFT code (48 atoms): 60 s on 16 vCPUs (AMD EPYC).", "PBEsol states of a free atom in the DFT code (1 atoms): 11 s on 8 vCPUs (AMD EPYC).", "PBEsol relaxation of a bulk metal in the DFT code (2 atoms): 8 s on 8 vCPUs (AMD EPYC).", "rev-vdW-DF2 single point of a clean slab, with the search for lower states, in the DFT code (48 atoms): 66 s on 16 vCPUs (AMD EPYC).", "rev-vdW-DF2 states of a free atom in the DFT code (1 atoms): 14 s on 8 vCPUs (AMD EPYC).", "rev-vdW-DF2 relaxation of a bulk metal in the DFT code (2 atoms): 12 s on 8 vCPUs (AMD EPYC).", "HSE06+D3(BJ) single point of a clean slab, with the search for lower states, in the DFT code (48 atoms): 43 s on one H200.", "HSE06+D3(BJ) states of a free atom in the DFT code (1 atoms): 31 s on 8 vCPUs (AMD EPYC 9755).", "HSE06+D3(BJ) single point of a clean slab, for its band edges, in the DFT code (48 atoms): 16 s on one H200."]}